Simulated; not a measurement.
{"property": "migration barrier, by several methods", "host": "SiGe", "host_structure": "ordered zinc-blende", "defect": "interstitial Cr", "charge": 1, "unpaired_electrons": 5, "definition": "The highest point of the lowest path that was found on which the guest can travel without end in at least one direction, counted from the defect's lowest form (a form is a relaxed local minimum), at a fixed charge and spin. As for diffusion in equilibrium, the path needn't pass through that form, though a guest that starts there has to get out of it first. The guest may take a host atom's site while that atom stays beside it (within 3.3 Å for the lowest form, unless the path has a lower one, and about 4.7 Å on the way, or 0.3 Å more in the larger cell). It leaves out the energy to form the defect, and any trapping at others. That path is r²SCAN's, for travel in all three dimensions. A rough first look in r²SCAN tried the charges +2, +1 and 0, and set aside 0, for which it had no lowest form that held its carriers. This one was taken as the lowest of the rest over part of the gap. It needn't be the stable one at a given Fermi level.", "in_every_method": "The structures are r²SCAN's, in fixed supercells on the host's r²SCAN lattice, and the other methods' values are at those. A method shares the doubts of those that it builds on. There is no zero-point, thermal or spin–orbit term, and the two functionals have no added dispersion term. The number of unpaired electrons is held. A charged cell has a uniform background, and no correction, which would nearly cancel in a barrier.", "check_against_measurements": "The measured barriers were of guests and vacancies, mostly in silicon, all under 2.1 eV, and none of a halogen. RPA+ and CCSD(T) came no nearer than r²SCAN. The search can miss a lower form or path, which no later method would mend, and a measured barrier can include trapping or be along a harder direction.", "methods": [{"method": "r²SCAN", "program": "dft", "how": "Plane-wave PAW DFT, on the host's r²SCAN lattice, with the supercell fixed and all atoms free. Forms were relaxed from many starts and joined by climbing-image elastic bands, in r²SCAN at 420 eV, in 64 sites with 2×2×2 k-points. The search then went on from its low forms and hops in 216 sites with one mean-value k-point. In all it took 123 relaxations and 46 bands in r²SCAN. r²SCAN's barrier is from single points on the deciding structures, at 520 eV with 2×2×2 k-points. Those runs were made earlier, and aren't among the times below.", "known_error": "It missed 20 measured barriers in covalent semiconductors by 0.11 eV on average (at worst 0.75 too low).", "barrier_eV": 0.62}, {"method": "HSE06", "program": "dft", "how": "r²SCAN's value, plus the change from r²SCAN to HSE06 in self-consistent single points, in 64 sites at 520 eV with 2×2×2 k-points.", "known_error": "It missed 20 measured barriers in covalent semiconductors by 0.14 eV on average (at worst 0.76 too low).", "barrier_eV": 0.65}, {"method": "RPA+ on r²SCAN's orbitals", "program": "dft", "how": "r²SCAN's value, plus the change from r²SCAN to exact exchange with random-phase correlation and a local short-range correction, evaluated once on r²SCAN's orbitals. That is for the whole cell of 64 sites at 500 eV, without the cores' correlation, at the one k-point (½, ½, 0).", "known_error": "It missed 19 measured barriers in covalent semiconductors by 0.11 eV on average (at worst 0.78 too low). Another k-point moved its change by up to 0.24 eV in a test with a small gap, and by 0.03 or less in four others.", "barrier_eV": 0.61, "each_run_with_its_scf": ["22.2 minutes on 32 vCPUs, with 23 GiB", "23.1 minutes on 32 vCPUs, with 23 GiB"]}, {"method": "RPA+ on HSE06's orbitals", "program": "dft", "how": "HSE06's value, plus the change from HSE06 to exact exchange with random-phase correlation and a local short-range correction, evaluated once on HSE06's orbitals. That is for the whole cell of 64 sites at 500 eV, without the cores' correlation, at the one k-point (½, ½, 0).", "known_error": "It missed 20 measured barriers in covalent semiconductors by 0.11 eV on average (at worst 0.77 too low). Other k-points moved its change by up to 0.05 eV in five hops in Si and Ge.", "barrier_eV": 0.61, "each_run_with_its_scf": ["31.9 minutes on 32 vCPUs, with 33 GiB", "20.4 minutes on 32 vCPUs, with 33 GiB"]}, {"method": "CCSD(T) embedded in RPA+", "program": "dft", "how": "The value in RPA+ on HSE06's orbitals, plus the change when coupled cluster with singles, doubles and perturbative triples replaces it for a region around the defect, in the same cell and at the same k-point. It keeps about 8 to 11 virtual natural orbitals for each occupied one, with an MP2 correction for more. The rest of the crystal stays in RPA+.", "known_error": "It missed 20 measured barriers in covalent semiconductors by 0.11 eV on average (at worst 0.73 too low). A larger region or more virtual orbitals moved it by up to 0.03 eV in five simple closed-shell hops.", "why_null": "It wasn't run, since a region of whole shells, with all the nearest neighbours of the atoms that change, would have over about 33 occupied orbitals, the limit that was set for these machines' memory.", "barrier_eV": null}], "structures": {"about": "r²SCAN's places in the smaller cell, in Å, of the atoms near the change, at the minimum and then at the saddle, where like atoms are paired by nearness. The saddle needn't lie beside the minimum, so the arrows needn't show a single hop, and an atom's periodic image may be nearer to the guest than the place that is shown.", "unit_cell_ang": [[5.545, 0.0, 0.0], [0.0, 5.545, 0.0], [0.0, 0.0, 5.545]], "supercell_ang": [[0.0, 0.0, 11.09], [11.09, 0.0, 0.0], [0.0, 11.09, 0.0]], "atoms": ["Cr 0.00 0.00 0.00 → -0.70 0.70 0.69", "Si -1.44 -1.45 1.44 → -1.43 -1.50 1.43", "Si -1.44 1.44 -1.45 → -1.43 1.44 -1.51", "Si 1.45 1.44 1.43 → 1.51 1.44 1.43", "Ge -2.80 0.00 -0.01 → -2.92 -0.06 -0.07", "Ge 0.01 0.00 2.80 → 0.06 -0.06 2.92", "Ge 0.00 2.81 -0.01 → 0.06 2.93 -0.07", "Si 1.45 -1.44 -1.45 → 1.36 -1.36 -1.37", "Ge 0.00 -2.81 -0.01 → 0.00 -2.79 0.00", "Ge 2.81 0.00 -0.01 → 2.80 0.01 0.00", "Ge 0.00 0.00 -2.82 → 0.00 0.01 -2.80"]}, "run_times": ["r²SCAN single point, in the DFT code, 2 runs (65 atoms): 43 to 45 s each on 16 vCPUs (AMD EPYC).", "HSE06 single point, in the DFT code, 2 runs (65 atoms): 269 s each on 16 vCPUs (AMD EPYC).", "RPA+ single point on r²SCAN's orbitals, in the DFT code, 2 runs (65 atoms): 1,336 to 1,389 s each on 32 vCPUs (AMD EPYC).", "RPA+ single point on HSE06's orbitals, in the DFT code, 2 runs (65 atoms): 1,224 to 1,919 s each on 32 vCPUs (AMD EPYC)."]}